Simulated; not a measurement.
{"formula": "FrTl5I6", "space_group": "C2/m", "property": "Bader charges", "method": {"name": "r²SCAN+rVV10, with Bader's analysis of the density", "program": "our DFT code", "known_error": "In our tests on over 100 crystals, our DFT code's and VASP's mean charges of an element differed by 0.01 e in the median, and by about 0.3 e at most, in perchlorates, where our DFT code's match a calculation with all the electrons."}, "notes": ["A Bader charge is not an oxidation state: in a salt it's usually smaller, and in an alloy it also counts how the atoms share the space.", "Our own script averages the atoms' charges, and gives any maximum of the density on a bond between two like atoms of a non-metal or metalloid to those atoms.", "The values leave out spin–orbit coupling.", "The remaining notes are on the crystal's structure and ground state.", "Nearly all the compounds of Fr from which the hull is built are copies of like elements' compounds, so a missing competing phase is likelier than usual.", "Without spin–orbit coupling, the gap in r²SCAN+rVV10 of a halide of Tl or Pb is typically about 10% too narrow.", "With spin–orbit coupling a gap in r²SCAN+rVV10 is usually too narrow, so it needn't be nearer the real one than the gap without."], "structure": {"cell": {"a": 8.769, "b": 14.867, "c": 8.68, "beta": 109.01}, "sites": [["Fr", "2a", 0, 0, 0], ["Tl", "2d", 0, 0.5, 0.5], ["Tl", "4g", 0, 0.3293, 0], ["Tl", "4h", 0, 0.157, 0.5], ["I", "4i", 0.2777, 0, 0.7538], ["I", "8j", 0.2318, 0.3223, 0.7326]], "relaxed_in": "r²SCAN+rVV10", "starting_structure": "a guess, made by putting other elements into another crystal's structure, with its cell estimated from like compounds, by learned potentials and a fit to DFT's volumes"}, "values": {"mean_charges_e": {"Fr": 0.81, "Tl": 0.59, "I": -0.63}, "mean_basin_volumes_Å3": {"Fr": 44.6, "Tl": 34.7, "I": 52.4}}, "ground_state": {"method": "r²SCAN+rVV10", "program": "our DFT code", "energy_above_hull_meV_per_atom": 39, "magnetic_order": "none"}, "run_times": {"this_property": ["Our DFT code, r²SCAN+rVV10 single point with Bader charges (12 atoms, 84 k-points): 16 s on 16 vCPUs (AMD EPYC)."]}}